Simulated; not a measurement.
{"material": "I4/mmm TaNi₂(112) on Fm-3m BaS(100)", "family": "metals on semiconductors and insulators", "design": {"substrate": "BaS", "film": "TaNi2", "fit": 1}, "method": "One abrupt interface between two stoichiometric slabs in vacuum, at 0 K, with the film strained to the substrate. Indices are on the axes of each space group's standard setting. Each crystal was relaxed beforehand in r²SCAN+rVV10 in VASP. The learned potential PET-MAD ranked its faces and endings, and with D3 chose the arrangement, and but for magnetic metals and some other magnets set the film's thinning and inner displacements and each slab's far face, which DFT holds as they are. r²SCAN+rVV10 in our DFT code (PAW, 480 eV, dipole correction) relaxed up to 6 Å on each side of the interface, and the same atoms of each slab alone, for up to three pairs of endings. The values are those of the pair with the highest work of separation less the cost of its two cuts, which is the potential's less what the bare slabs gain in DFT. Band edges are those of the unstrained bulk crystals in HSE06, plus any spin–orbit shift from r²SCAN in VASP, lined up by the atoms' potentials in each slab's middle, and followed to the interface along any field there.", "check_against_measurements": {"summary": "The barriers were compared with published measurements on 249 pairs, whatever face was measured and with a pair's two barriers related by its measured gap, and were 0.45 eV off for electrons and 0.53 for holes (root mean square), with the largest misses on wide gaps. Their differences between two substrates under one metal beat predicting none, though for electrons only narrowly without the gaps of over 5 eV, but those between two metals on one substrate didn't: they were 0.44 eV off against 0.38, though 70% of those measured at 0.2 eV or more had the right sign. The works were compared with those of 62 pairs, mostly from liquid drops on ceramics or glass and then raised by 28% (the median by which the solid metals' calculated surface energies exceed their liquids' measured surface tensions), and were 0.76 J/m² too high on average, most of all on nitrides, SiC and diamond, and their differences were worse than predicting none (1.04 against 0.54 J/m²). The dipole is unchecked. Where two metals' barriers were calculated to differ by 0.65 eV or more, the measured difference was typically a third of that, so a ranking of metals is the calculation's, and may not hold in real contacts. The 25 electron barriers that were calculated at 0.6 eV or less, with 1.5 eV or more for holes, were 0.5 eV too low on average. About a fifth of the library was added after this comparison: most of its magnets, ordered alloys and semimetals, every crystal of over 24 atoms, and those with Pr, Nd or a noble gas. Eleven electron barriers with those metals, seven of them Cr's, were then 0.77 eV off, or 0.43 without Cr on BN, which was 2.2 eV too low. Three more were stopped unfinished.", "properties": {"electron barrier": {"bar": "missed, with an error in a change of substrate of 0.63 eV, against a bar of 0.40 and 1.31 for predicting no change", "least_change_taken_as_resolved": "0.65 eV"}, "hole barrier": {"bar": "missed, with an error in a change of substrate of 0.80 eV, against a bar of 0.40 and 1.71 for predicting no change", "least_change_taken_as_resolved": "0.8 eV"}}, "failed": {"a barrier's change between two metals on one substrate": "an error of 0.44 eV, against a bar of 0.40 and 0.38 for predicting no change", "work of separation": "an error in a change of 1.04 J/m², against a bar of 0.45 and 0.54 for predicting no change"}}, "known_limit": "Against measurements of liquid metals on crystals with a gap, this method's works of separation did worse than predicting no change. They are those of ideal, clean faces, and can be many times the measured ones, above all on diamond, SiC and nitrides. Our DFT code often warns that a k-mesh, which is shifted off Γ, lacks the crystal's symmetry. For 107 bulk crystals with that warning, the HSE06 gaps were within 0.1 eV of VASP's. Its effect on the slabs is untested.", "warnings": ["Nothing tests how far the two crystals would react in time, or whether this interface could be grown. Other faces, endings or oxygen contents can give very different values."], "substrate": {"formula": "BaS", "space_group": "Fm-3m", "lattice_lengths_A": [6.388, 6.388, 6.388], "face": "(100)", "cells_in_the_ending": 1, "outer_planes_before_relaxing": "BaS, BaS at 3.2 Å", "on_the_relaxed_bare_face": "each element's outermost atom lies at a depth of 0.0 Å for Ba and 0.0 Å for S", "hse06_gap_eV": 3.07, "r2scan_rvv10_gap_without_spin_orbit_coupling_eV": 2.5, "spin_orbit_coupling_included": true, "bare_ionisation_energy_eV": 4.92, "bare_electron_affinity_eV": 1.86}, "film": {"formula": "TaNi2", "space_group": "I4/mmm", "lattice_lengths_A": [3.135, 3.135, 7.807], "face": "(112)", "cells_in_the_ending": 1, "outer_planes_before_relaxing": "Ta, Ni at 0.6 Å, Ni at 1.3 Å, Ta at 1.9 Å", "on_the_relaxed_bare_face": "each element's outermost atom lies at a depth of 0.0 Å for Ta and 0.5 Å for Ni", "note": "The lattice lengths are the unstrained crystal's, and the bare levels the strained film's.", "bare_work_function_eV": 3.54}, "fit": "1 cell of TaNi₂(112) on 1 of BaS(100), with [11-1] along [011], in 20.4 Å² and 30 atoms; the film is strained by +1.9% and +0.6% in the plane and −0.5% along its normal", "values": {"electron_barrier_eV": 0.43, "hole_barrier_eV": 2.64, "work_of_separation_J_per_m2": 2.33, "shortest_distance_across_A": 2.44, "interface_dipole_eV": 1.25}, "standard_errors": {}, "definitions": {"electron_barrier_eV": "The substrate's conduction edge less the Fermi level.", "hole_barrier_eV": "The Fermi level less the substrate's valence edge.", "work_of_separation_J_per_m2": "The energy to part the interface into two relaxed slabs, with the film still strained.", "shortest_distance_across_A": "The shortest distance between an atom of the substrate and one of the film.", "interface_dipole_eV": "How far joining raises the film's levels against the substrate's, from where a common vacuum level puts them."}, "search": ["the learned potential PET-MAD, with D3's dispersion, relaxed 30 placings of 3 pairs of endings, and has a work of separation of 2.45 J/m² for this one", "BaS ends, before relaxing and in one cell of its face, in BaS, BaS at 3.2 Å", "TaNi₂ ends, before relaxing and in one cell of its face, in Ta, Ni at 0.6 Å, Ni at 1.3 Å, Ta at 1.9 Å"], "other_endings": ["in the same DFT with TaNi₂ ending in Ni, Ni at 0.6 Å, Ta at 1.3 Å, Ni at 1.9 Å, which ranks 0.40 J/m² behind: electron barrier 0.85 eV, hole barrier 2.22 eV, dipole +1.73 eV and work of separation 1.94 J/m², with a bare work function of 4.43 eV for TaNi₂ and Ni–S nearest across (its joined cell's furthest atom, of Ni, moved 0.21 Å)", "in the same DFT with TaNi₂ ending in Ni, Ta at 0.6 Å, Ni at 1.3 Å, Ni at 1.9 Å, which ranks 0.43 J/m² behind: electron barrier 0.37 eV, hole barrier 2.70 eV, dipole +1.67 eV and work of separation 1.64 J/m², with a bare work function of 3.90 eV for TaNi₂ and Ta–S nearest across (its joined cell's furthest atom, of S, moved 0.41 Å)"], "bonding": "shortest distance across 2.44 Å (Ta–S, the film's atom first); contacts within 1.17 times their covalent radii and 0.7 Å of both atoms' shortest: Ta–S 4.9 per nm² at 2.44 Å, Ni–Ba 4.9 per nm² at 3.14 Å", "structure": {"cell_A": [[4.517, 0.0, 0.0], [0.0, 4.517, 0.0], [0.0, 0.0, 43.2]], "symbols": "Ba S Ba S Ba S Ba S Ba S Ba S Ni Ni Ta Ni Ni Ta Ni Ni Ta Ni Ni Ta Ni Ni Ta Ni Ni Ta", "substrate_atoms": 12, "positions_from_the_learned_potential_A": [[2.26, 2.26, 7.26], [0.0, 0.0, 7.27], [0.0, 0.0, 10.4], [2.26, 2.26, 10.39], [2.26, 2.26, 13.61], [0.0, 0.0, 13.61], [0.0, 0.0, 16.8], [2.26, 2.26, 16.8], [2.25, 2.26, 19.95], [4.5, 4.51, 20.03], [4.46, 4.51, 23.33], [2.23, 2.26, 23.09], [1.03, 4.52, 35.94], [2.18, 2.27, 35.53], [3.31, 0.02, 34.9], [4.5, 2.28, 34.53], [1.0, 0.02, 33.56], [2.22, 2.28, 33.11], [3.29, 0.03, 32.4], [4.5, 2.29, 31.87], [1.09, 0.02, 31.13], [2.27, 2.28, 30.57], [3.37, 0.03, 29.82], [0.0, 2.28, 29.27], [1.13, 0.03, 28.63], [2.28, 2.29, 28.03], [3.46, 0.02, 27.29], [4.49, 2.27, 26.57], [1.3, 0.01, 26.15], [2.22, 2.27, 25.52]], "relaxed_positions_A": [[2.26, 2.26, 7.26], [0.0, 0.0, 7.27], [0.0, 0.0, 10.4], [2.26, 2.26, 10.39], [2.26, 2.26, 13.61], [0.0, 0.0, 13.61], [0.0, 0.0, 16.8], [2.26, 2.26, 16.8], [2.25, 2.26, 19.96], [4.51, 4.52, 20.02], [4.47, 4.53, 23.3], [2.25, 2.27, 23.1], [1.06, 4.51, 35.95], [2.2, 2.27, 35.54], [3.33, 0.02, 34.91], [4.53, 2.28, 34.53], [1.02, 0.02, 33.57], [2.24, 2.28, 33.12], [3.31, 0.02, 32.41], [4.52, 2.28, 31.88], [1.11, 0.02, 31.14], [2.28, 2.28, 30.59], [3.38, 0.02, 29.84], [0.01, 2.28, 29.28], [1.14, 0.02, 28.63], [2.29, 2.28, 28.03], [3.43, 0.02, 27.3], [4.5, 2.27, 26.62], [1.27, 0.01, 26.16], [2.22, 2.27, 25.53]], "largest_force_eV_per_A": 0.029}, "run_times": ["structure search with the learned potential PET-MAD and D3 (30 atoms): 71 s on 16 vCPUs (AMD EPYC).", "r²SCAN+rVV10 potentials and edges of a bulk crystal in our DFT code (2 atoms): 5 s on 16 vCPUs (AMD EPYC).", "HSE06 band edges of a bulk crystal in our DFT code (2 atoms): 8 s on 16 vCPUs (AMD EPYC).", "r²SCAN+rVV10 relaxation of a slab in our DFT code, 7 runs (12 to 30 atoms): 22 to 190 s each on 16 vCPUs (Intel Xeon).", "r²SCAN+rVV10 single point of a slab in our DFT code, 7 runs (12 to 30 atoms): 17 to 81 s each on 16 vCPUs (Intel Xeon)."]}